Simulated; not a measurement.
{"property": "nucleation of a metal on a surface: a small cluster, flat against heaped", "metal": "Sb", "atoms": 2, "substrate": "Ag(111)", "series": ["Sb clusters on Ag(111), by the number of atoms", "Clusters of 2 atoms on Ag(111), by the metal", "Clusters of 2 Sb atoms, by the substrate"], "slab": "The slab was cut from the bulk crystal, and its lowest 32 atoms are held. Its cell has 64 atoms.", "method": "Plane-wave PAW DFT, with a dipole correction, a 3×3 k-mesh and 0.15 eV of Gaussian smearing, from which the energies are extrapolated to none. r²SCAN+rVV10 (cutoff 450 eV) chose the structures. RPBE (420 eV) and PBEsol (420 eV) relaxed those again wherever they give a value, with no wider search. Each of these has its own lattice constant. In the DFT code each final energy had a search for lower electronic states with collinear spins, which doesn't try every magnetic order. There is no spin–orbit, zero-point or thermal term, and no vibrations were calculated. The free atom is in each method's lowest state, which needn't be the real atom's.", "search": "The learned potentials PET-MAD-S v1.6.0 and PET-OMat-S v1.0.0 (with D3) relaxed 200 random, grown and altered starts, and any that split or came within 4.3 Å of its periodic image was dropped. r²SCAN+rVV10 at 450 eV on a 2×2 k-mesh shifted off Γ began to relax 7 of their low structures, and went on with 3, of which 2 had the full settings. A potential also chose some of the relaxations' steps, but every structure here ends on DFT's own forces (at most 0.06 eV/Å, or 0.08 in the other relaxed methods).", "definitions": "A cluster is heaped if an atom sits on top of others, or stands over 1.2 Å above one and clearly further from the slab, so an upright one counts. Any other is called flat, and can be tilted, puckered or even three-dimensional. Either may be a saddle. One under which a bond of the slab has parted counts apart, as reacted. Reactions, alloying and defects weren't searched for. But for their difference, the energies are of the lower of flat and heaped, and a positive binding is a gain.", "known_errors": "This method missed our own marks against measurements. In r²SCAN+rVV10, dimers' binding on metals had a median error of 47% (0.09 eV; always guessing the measured median gives 34%), too strong in 6 of 14, with the right sign in 10 of 11 changes over 0.1 eV. Lone atoms' binding, nearly all on metals, had a median error of 26% (0.53 eV; always guessing the measured median gives 15%), too strong in 21 of 26, with the right sign in 48 of 62 changes over 0.1 eV. Whether the flat cluster of six is the lower gave the observed wetting in 50 of 59 pairs, and wrongly said 'wets' in 9 and 'does not wet' in 0, while guessing that metals alone are wetted gets 50. No nitride, silica or passivated face was among these. A search of twice the effort from another seed, on 25 random pairs of this sort, ended over 0.1 eV lower for 8 of 129 structures and as much higher for 1 (by at most 1.2 eV, or 11% of that one's binding against free atoms). It found 6 forms that the first hadn't, and missed 3. With a denser mesh (and a metal one layer thicker) or a wider sheet, the binding per atom of 12 clusters of four against free atoms moved by at most 0.09 eV (2%). Heaped less flat moved by at most 0.11 eV (10% of its mean size), but for one case whose new search missed the lowest heap, by 2.0 eV.", "energies_eV": {"binding per atom, against lone adatoms": {"r²SCAN+rVV10": 0.24, "RPBE": 0.24, "PBEsol": 0.24}, "binding of the last atom, against a lone adatom": {"r²SCAN+rVV10": 0.47, "RPBE": 0.47, "PBEsol": 0.48}, "binding per atom, against free atoms": {"r²SCAN+rVV10": 2.93, "RPBE": 2.28, "PBEsol": 3.23}}, "agreement_on_the_sign": {"binding per atom, against lone adatoms": "all 3 methods agree"}, "forms_not_found": {"heaped": "The potentials' search gave no heaped structure, so DFT tried none."}, "structures_in_r²SCAN+rVV10": {"surface_cell_ang": [[11.53, 0.0], [5.77, 9.99]], "flat": {"shape": "a line", "raised_atoms": 0, "distances_between_neighbours_ang": [2.84], "each_atom's_nearest_in_the_slab_ang": ["Ag 2.75, Ag 2.81, Ag 2.84", "Ag 2.76, Ag 2.80, Ag 2.84"], "heights_over_the_clean_slab's_highest_atom_but_H_ang": [2.21, 2.21], "largest_move_of_a_slab_atom_but_H_ang": 0.12, "bader_charge_e": 0.08, "atoms'_Hirshfeld_moments_muB": [0.0, 0.0], "moment_of_the_cell_muB": 0.0, "work_function_eV": 4.6, "binding_within_the_cluster_lifted_off_and_frozen_eV": 2.27, "binding_of_that_frozen_cluster_to_the_slab_eV": 3.58, "distance_to_its_periodic_image_ang": 8.7, "atoms_from_its_middle_ang": ["Sb 1.42 0.01 0.00", "Sb -1.42 -0.01 0.00"], "nearest_slab_atoms_ang": ["Ag 1.46 1.70 -2.18", "Ag -1.45 1.69 -2.17", "Ag -2.90 -0.91 -2.20", "Ag 2.92 -0.91 -2.19", "Ag 0.01 -0.99 -2.25"]}}, "lone_adatom": {"binding_against_the_free_atom_eV": {"r²SCAN+rVV10": 2.69, "RPBE": 2.04, "PBEsol": 2.99}, "in_r²SCAN+rVV10": {"each_atom's_nearest_in_the_slab_ang": ["Ag 2.69, Ag 2.69, Ag 2.70"], "heights_over_the_clean_slab's_highest_atom_but_H_ang": [2.05], "largest_move_of_a_slab_atom_but_H_ang": 0.1, "bader_charge_e": 0.04, "atoms'_Hirshfeld_moments_muB": [0.0], "moment_of_the_cell_muB": 0.0, "work_function_eV": 4.66}}, "free_atom's_unpaired_electrons": {"r²SCAN+rVV10": 3.0, "RPBE": 3.0, "PBEsol": 3.0}, "clean_slab_in_r²SCAN+rVV10": {"work_function_eV": 4.53}, "run_times": ["search for a cluster's structures on the learned potential PET-MAD-S v1.6.0, 2 runs (65 to 66 atoms): 90 to 196 s each on 8 vCPUs (Intel Xeon).", "search for a cluster's structures on the learned potential PET-OMat-S v1.0.0, 2 runs (65 to 66 atoms): 58 to 173 s each on 8 vCPUs (AMD EPYC).", "r²SCAN+rVV10 points of a first look at a cluster (first steps chosen on PET-MAD-S v1.6.0, corrected to them), in the DFT code, 5 runs (65 to 66 atoms): 17 to 19 s each on one H100.", "r²SCAN+rVV10 points of a first look at a cluster (first steps chosen on PET-OMat-S v1.0.0, corrected to them), in the DFT code, 7 runs (65 to 66 atoms): 16 to 32 s each on one H100.", "r²SCAN+rVV10 points that relax a cluster, with the search for lower states (first steps chosen on PET-OMat-S v1.0.0, corrected to them), in the DFT code, 4 runs (65 to 66 atoms): 34 to 39 s each on one H100.", "RPBE points that relax a cluster, with the search for lower states (first steps chosen on PET-OMat-S v1.0.0, corrected to them), in the DFT code, 2 runs (65 to 66 atoms): 24 to 25 s each on one H100.", "PBEsol points that relax a cluster, with the search for lower states (first steps chosen on PET-OMat-S v1.0.0, corrected to them), in the DFT code, 2 runs (65 to 66 atoms): 24 to 42 s each on one H100.", "r²SCAN+rVV10 single points of a cluster lifted off its slab, with the search for lower states, in the DFT code (2 atoms): 9 s on one H100.", "r²SCAN+rVV10 relaxation of a bulk metal in the DFT code (1 atoms): 8 s on 8 vCPUs (AMD EPYC).", "r²SCAN+rVV10 relaxation of a clean slab (64 atoms): 332 s on 16 vCPUs (AMD EPYC).", "test of whether clusters break a slab's bonds, on the learned potential PET-MAD-S v1.6.0 (68 atoms): 116 s on 4 vCPUs (AMD EPYC).", "test of whether clusters break a slab's bonds, on the learned potential PET-OMat-S v1.0.0 (68 atoms): 78 s on 4 vCPUs (AMD EPYC).", "RPBE relaxation of a bulk metal in the DFT code (1 atoms): 8 s on 8 vCPUs (AMD EPYC).", "RPBE relaxation of a clean slab, 2 runs (64 atoms): 20 to 197 s each on 16 vCPUs (AMD EPYC).", "PBEsol relaxation of a bulk metal in the DFT code (1 atoms): 8 s on 8 vCPUs (AMD EPYC).", "PBEsol relaxation of a clean slab, 2 runs (64 atoms): 19 to 202 s each on 16 vCPUs (AMD EPYC).", "r²SCAN+rVV10 single point of a clean slab, with the search for lower states, in the DFT code (64 atoms): 331 s on 16 vCPUs (AMD EPYC).", "r²SCAN+rVV10 states of a free atom in the DFT code (1 atoms): 40 s on 8 vCPUs (AMD EPYC).", "RPBE single point of a clean slab, with the search for lower states, in the DFT code (64 atoms): 211 s on 16 vCPUs (AMD EPYC).", "RPBE states of a free atom in the DFT code (1 atoms): 14 s on 8 vCPUs (AMD EPYC).", "PBEsol single point of a clean slab, with the search for lower states, in the DFT code (64 atoms): 175 s on 16 vCPUs (AMD EPYC).", "PBEsol states of a free atom in the DFT code (1 atoms): 12 s on 8 vCPUs (AMD EPYC)."]}